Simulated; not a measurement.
{"property": "energy of a planar fault in a random alloy", "host": "Mo", "host_structure": "bcc", "alloy": "none", "fault": "midpoint of the slip by 1/2[1 -1 1] on (1 1 0)", "series": ["The midpoint of the slip by 1/2[1 -1 1] on (1 1 0) in bcc Mo(1−x)Nb(x)", "The midpoint of the slip by 1/2[1 -1 1] on (1 1 0) in bcc Mo(1−x)Ti(x)"], "definition": "The energy is the excess over the same cell before it slips, for each unit of area. The midpoint lies at or near the top of the slip's barrier. This is a pure end of the alloys' series, in their cell and settings, which are less converged than those of a pure crystal's own record.", "method": "r²SCAN, with plane waves and PAW, in a leaning periodic cell of 72 atoms with no vacuum, and one fault in its 13 Å. Its volume and atoms were relaxed. After each slip the atoms and the cell's height relaxed again, with each atomic plane's centre held sideways. The plane waves faded out smoothly about a cutoff of 450 eV, with Gaussian smearing of 0.2 eV, and energies are taken to zero width. It was relaxed on 3×3×2 k-points, and its energy is on 6×5×4. The DFT code's search for lower electronic states ran on each final structure, on the coarser mesh, and included magnetic ones. PBEsol and RPBE repeated it as single points on r²SCAN's structures, at 300 and 300 eV. The structures were scaled by 0.993 for PBEsol and 1.008 for RPBE, which brings the pure host to that functional's own volume. There is no spin–orbit coupling, and no vibration or temperature.", "known_errors": "The energy of slip hasn't been checked against measurements. Denser k-meshes moved three metallic alloys' energies by about 2 mJ/m² or less, which is up to a third of a small one. Six pure metals in this short cell were within 3 mJ/m² of their own records, which is 16% for Ag. Dilute cells from different seeds can be alike, and then understate the error. ", "fault_energy_mJ_per_m2": {"r2SCAN": 1560, "PBEsol": 1492, "RPBE": 1377}, "agreement": "The methods agree on the sign. They span 183, or 12% of their mean size.", "at_the_fault_r2SCAN": {"on_the_coarser_mesh_mJ_per_m2": 1565, "expansion_along_the_normal_ang": 0.18, "bonds_across_a_plane": {"Mo–Mo": {"count": 24.0, "mean_ang": 2.786}}}, "before_the_slip_r2SCAN": {"a_ang": 3.15, "a_over_the_host's": 0.9998, "bonds_in_the_cell": {"Mo–Mo": {"count": 288.0, "mean_ang": 2.728}}, "mean_bader_charges_e": {"Mo": 0.0}, "cell_ang": [[7.275, -5.144, 0.0], [1.819, 10.289, 0.0], [0.0, 0.0, 13.366]], "atoms_ang": ["Mo 0.909 1.286 1.114", "Mo 7.275 -1.286 1.114", "Mo 3.638 1.286 1.114", "Mo 2.728 3.858 1.114", "Mo 6.366 1.286 1.114", "Mo 5.456 3.858 1.114", "Mo 1.819 6.431 1.114", "Mo 8.185 3.858 1.114", "Mo 4.547 6.431 1.114", "Mo 1.819 -1.286 1.114", "Mo 5.456 -3.858 1.114", "Mo 4.547 -1.286 1.114", "Mo 0.000 0.000 3.341", "Mo 6.366 -2.572 3.341", "Mo 2.728 0.000 3.341", "Mo 1.819 2.572 3.341", "Mo 5.456 0.000 3.341", "Mo 4.547 2.572 3.341", "Mo 0.909 5.144 3.341", "Mo 7.275 2.572 3.341", "Mo 3.638 5.144 3.341", "Mo 2.728 7.717 3.341", "Mo 6.366 5.144 3.341", "Mo 3.638 -2.572 3.341", "Mo 0.909 1.286 5.569", "Mo 7.275 -1.286 5.569", "Mo 3.638 1.286 5.569", "Mo 2.728 3.858 5.569", "Mo 6.366 1.286 5.569", "Mo 5.456 3.858 5.569", "Mo 1.819 6.431 5.569", "Mo 8.185 3.858 5.569", "Mo 4.547 6.431 5.569", "Mo 1.819 -1.286 5.569", "Mo 5.456 -3.858 5.569", "Mo 4.547 -1.286 5.569", "Mo 0.000 0.000 7.797", "Mo 6.366 -2.572 7.797", "Mo 2.728 0.000 7.797", "Mo 1.819 2.572 7.797", "Mo 5.456 0.000 7.797", "Mo 4.547 2.572 7.797", "Mo 0.909 5.144 7.797", "Mo 7.275 2.572 7.797", "Mo 3.638 5.144 7.797", "Mo 2.728 7.717 7.797", "Mo 6.366 5.144 7.797", "Mo 3.638 -2.572 7.797", "Mo 0.909 1.286 10.024", "Mo 7.275 -1.286 10.024", "Mo 3.638 1.286 10.024", "Mo 2.728 3.858 10.024", "Mo 6.366 1.286 10.024", "Mo 5.456 3.858 10.024", "Mo 1.819 6.431 10.024", "Mo 8.185 3.858 10.024", "Mo 4.547 6.431 10.024", "Mo 1.819 -1.286 10.024", "Mo 5.456 -3.858 10.024", "Mo 4.547 -1.286 10.024", "Mo 0.000 0.000 12.252", "Mo 6.366 -2.572 12.252", "Mo 2.728 0.000 12.252", "Mo 1.819 2.572 12.252", "Mo 5.456 0.000 12.252", "Mo 4.547 2.572 12.252", "Mo 0.909 5.144 12.252", "Mo 7.275 2.572 12.252", "Mo 3.638 5.144 12.252", "Mo 2.728 7.717 12.252", "Mo 6.366 5.144 12.252", "Mo 3.638 -2.572 12.252"]}, "run_times": ["r²SCAN relaxation of the perfect crystal, in the DFT code (1 atoms): 13 s on 8 vCPUs (AMD EPYC).", "r²SCAN relaxation and single point of the perfect alloy, in the DFT code (72 atoms): 271 s on 16 vCPUs (AMD EPYC).", "r²SCAN relaxation and single point of the alloy, slipped on one plane, in the DFT code (72 atoms): 417 s on 16 vCPUs (AMD EPYC).", "PBEsol search for the perfect crystal's volume, in the DFT code (1 atoms): 5 s on 8 vCPUs (AMD EPYC).", "PBEsol single points on r²SCAN's structures, in the DFT code, 2 runs (72 atoms): 45 to 131 s each on 16 vCPUs (AMD EPYC).", "RPBE search for the perfect crystal's volume, in the DFT code (1 atoms): 6 s on 8 vCPUs (AMD EPYC).", "RPBE single points on r²SCAN's structures, in the DFT code, 2 runs (72 atoms): 47 to 83 s each on 16 vCPUs (AMD EPYC)."]}